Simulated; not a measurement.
{"series": "Diffusion of the Ir interstitial along grain boundaries of IrAl (CsCl type)", "what_changes": "the boundary", "about": "These values are gathered from the members' own records, and the series may have further members that aren't given here. A pair of members is compared in the methods that have both. The methods disagree on it if two put it in opposite orders, each by more than any stated margin, and it's otherwise too close to tell if one is within that margin. Signs are counted likewise. A percentage is null where the mean size is within the margin. Agreement between methods doesn't show that they're right.", "quantities": [{"quantity": "migration barrier in the easiest direction, in eV", "methods_and_checks": ["r²SCAN forms and saddles in the DFT code, from a learned potential's search, with the other methods as single points on those structures, scaled to their own lattices. They're at 0 K, with one defect in a small periodic cell. Each migration barrier counts from the lowest state in its own cell, so a boundary that binds the mover can have a higher one than the crystal and still carry more. A migration barrier leaves out the cost of forming the defect. Antisites weren't sought beside a guest, while one of the host's own defects stands for any small group that was found with that atom less or more. Too few measurements could be compared to pass or fail our migration barriers in conducting compounds. The mean error of r²SCAN was 1.56 eV for 3 loosely measured activation energies of guests in films of TiN (205% of their size, with all of ours too high). Such measurements disagree widely, and a film may have open gaps between its grains."], "members": [{"member": "Σ3 (112)[1-10] symmetric tilt boundary", "r²SCAN": 1.07, "PBEsol": 1.02, "RPBE": 1.0}, {"member": "Σ5 (310)[001] symmetric tilt boundary", "r²SCAN": 2.3, "PBEsol": 2.22, "RPBE": 2.09}, {"member": "Σ3 (111)[1-10] symmetric tilt boundary", "r²SCAN": 2.85, "PBEsol": 2.82, "RPBE": 2.54}], "agreement": {"margin": 0.05, "all methods": {"on_each_member's_sign": {"agree": 3, "disagree": 0}, "on_each_pair's_order": {"agree": 3, "disagree": 0}}, "PBEsol against r²SCAN": {"on_each_member's_sign": {"agree": 3, "disagree": 0}, "on_each_pair's_order": {"agree": 3, "disagree": 0}, "mean_difference": -0.0533, "mean_absolute_difference_as_percent_of_the_mean_size": 2.6, "mean_absolute_difference_in_changes_between_members_as_percent_of_their_mean_size": 2.8}, "RPBE against r²SCAN": {"on_each_member's_sign": {"agree": 3, "disagree": 0}, "on_each_pair's_order": {"agree": 3, "disagree": 0}, "mean_difference": -0.197, "mean_absolute_difference_as_percent_of_the_mean_size": 9.5, "mean_absolute_difference_in_changes_between_members_as_percent_of_their_mean_size": 13.5}}}, {"quantity": "segregation energy of the lowest state, in eV (negative where it's bound)", "methods_and_checks": ["r²SCAN forms and saddles in the DFT code, from a learned potential's search, with the other methods as single points on those structures, scaled to their own lattices. They're at 0 K, with one defect in a small periodic cell. Each migration barrier counts from the lowest state in its own cell, so a boundary that binds the mover can have a higher one than the crystal and still carry more. A migration barrier leaves out the cost of forming the defect. Antisites weren't sought beside a guest, while one of the host's own defects stands for any small group that was found with that atom less or more. Too few measurements could be compared to pass or fail our migration barriers in conducting compounds. The mean error of r²SCAN was 1.56 eV for 3 loosely measured activation energies of guests in films of TiN (205% of their size, with all of ours too high). Such measurements disagree widely, and a film may have open gaps between its grains. The perfect crystal's energy, from which a segregation energy counts, is corrected to a cell of 432 sites, by r²SCAN's change there, in every method. "], "members": [{"member": "Σ3 (112)[1-10] symmetric tilt boundary", "r²SCAN": -2.47, "PBEsol": -2.22, "RPBE": -2.08}, {"member": "Σ5 (310)[001] symmetric tilt boundary", "r²SCAN": -7.3, "PBEsol": -7.01, "RPBE": -6.41}, {"member": "Σ3 (111)[1-10] symmetric tilt boundary", "r²SCAN": -8.43, "PBEsol": -8.05, "RPBE": -7.34}], "agreement": {"margin": 0.05, "all methods": {"on_each_member's_sign": {"agree": 3, "disagree": 0}, "on_each_pair's_order": {"agree": 3, "disagree": 0}}, "PBEsol against r²SCAN": {"on_each_member's_sign": {"agree": 3, "disagree": 0}, "on_each_pair's_order": {"agree": 3, "disagree": 0}, "mean_difference": 0.307, "mean_absolute_difference_as_percent_of_the_mean_size": 5.1, "mean_absolute_difference_in_changes_between_members_as_percent_of_their_mean_size": 2.2}, "RPBE against r²SCAN": {"on_each_member's_sign": {"agree": 3, "disagree": 0}, "on_each_pair's_order": {"agree": 3, "disagree": 0}, "mean_difference": 0.79, "mean_absolute_difference_as_percent_of_the_mean_size": 13.0, "mean_absolute_difference_in_changes_between_members_as_percent_of_their_mean_size": 11.7}}}, {"quantity": "migration barrier in the easiest direction less the perfect crystal's, in eV", "methods_and_checks": ["r²SCAN forms and saddles in the DFT code, from a learned potential's search, with the other methods as single points on those structures, scaled to their own lattices. They're at 0 K, with one defect in a small periodic cell. Each migration barrier counts from the lowest state in its own cell, so a boundary that binds the mover can have a higher one than the crystal and still carry more. A migration barrier leaves out the cost of forming the defect. Antisites weren't sought beside a guest, while one of the host's own defects stands for any small group that was found with that atom less or more. Too few measurements could be compared to pass or fail our migration barriers in conducting compounds. The mean error of r²SCAN was 1.56 eV for 3 loosely measured activation energies of guests in films of TiN (205% of their size, with all of ours too high). Such measurements disagree widely, and a film may have open gaps between its grains."], "members": [{"member": "Σ3 (112)[1-10] symmetric tilt boundary", "r²SCAN": 0.42, "PBEsol": 0.41, "RPBE": 0.43}, {"member": "Σ5 (310)[001] symmetric tilt boundary", "r²SCAN": 1.64, "PBEsol": 1.61, "RPBE": 1.52}, {"member": "Σ3 (111)[1-10] symmetric tilt boundary", "r²SCAN": 2.19, "PBEsol": 2.2, "RPBE": 1.97}], "agreement": {"margin": 0.05, "all methods": {"on_each_member's_sign": {"agree": 3, "disagree": 0}, "on_each_pair's_order": {"agree": 3, "disagree": 0}}, "PBEsol against r²SCAN": {"on_each_member's_sign": {"agree": 3, "disagree": 0}, "on_each_pair's_order": {"agree": 3, "disagree": 0}, "mean_difference": -0.01, "mean_absolute_difference_as_percent_of_the_mean_size": 1.2, "mean_absolute_difference_in_changes_between_members_as_percent_of_their_mean_size": 2.3}, "RPBE against r²SCAN": {"on_each_member's_sign": {"agree": 3, "disagree": 0}, "on_each_pair's_order": {"agree": 3, "disagree": 0}, "mean_difference": -0.11, "mean_absolute_difference_as_percent_of_the_mean_size": 8.2, "mean_absolute_difference_in_changes_between_members_as_percent_of_their_mean_size": 13.0}}}, {"quantity": "activation energy of that mover's dilute flux in the easiest direction less the perfect crystal's, in eV (with the segregation energy counted)", "methods_and_checks": ["r²SCAN forms and saddles in the DFT code, from a learned potential's search, with the other methods as single points on those structures, scaled to their own lattices. They're at 0 K, with one defect in a small periodic cell. Each migration barrier counts from the lowest state in its own cell, so a boundary that binds the mover can have a higher one than the crystal and still carry more. A migration barrier leaves out the cost of forming the defect. Antisites weren't sought beside a guest, while one of the host's own defects stands for any small group that was found with that atom less or more. Too few measurements could be compared to pass or fail our migration barriers in conducting compounds. The mean error of r²SCAN was 1.56 eV for 3 loosely measured activation energies of guests in films of TiN (205% of their size, with all of ours too high). Such measurements disagree widely, and a film may have open gaps between its grains. The perfect crystal's energy, from which a segregation energy counts, is corrected to a cell of 432 sites, by r²SCAN's change there, in every method. "], "members": [{"member": "Σ3 (112)[1-10] symmetric tilt boundary", "r²SCAN": -2.05, "PBEsol": -1.81, "RPBE": -1.65}, {"member": "Σ5 (310)[001] symmetric tilt boundary", "r²SCAN": -5.66, "PBEsol": -5.4, "RPBE": -4.88}, {"member": "Σ3 (111)[1-10] symmetric tilt boundary", "r²SCAN": -6.23, "PBEsol": -5.85, "RPBE": -5.38}], "agreement": {"margin": 0.05, "all methods": {"on_each_member's_sign": {"agree": 3, "disagree": 0}, "on_each_pair's_order": {"agree": 3, "disagree": 0}}, "PBEsol against r²SCAN": {"on_each_member's_sign": {"agree": 3, "disagree": 0}, "on_each_pair's_order": {"agree": 3, "disagree": 0}, "mean_difference": 0.293, "mean_absolute_difference_as_percent_of_the_mean_size": 6.3, "mean_absolute_difference_in_changes_between_members_as_percent_of_their_mean_size": 3.3}, "RPBE against r²SCAN": {"on_each_member's_sign": {"agree": 3, "disagree": 0}, "on_each_pair's_order": {"agree": 3, "disagree": 0}, "mean_difference": 0.677, "mean_absolute_difference_as_percent_of_the_mean_size": 14.6, "mean_absolute_difference_in_changes_between_members_as_percent_of_their_mean_size": 10.8}}}]}